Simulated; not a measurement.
{"property": "local vibrational modes of a defect", "host": "monoclinic HfO₂", "formula": "HfO2", "defect": "Ba on a site of Hf paired with an interstitial H", "symbol": "Ba_Hf–H_i", "charge": "-1", "space_group_of_the_host": "P2_1/c", "series": ["Local modes of an interstitial H paired with another defect, in monoclinic HfO₂", "Local modes of Ba_Hf–H_i in monoclinic HfO₂, by charge", "Local modes of Ba_Hf–H_i(-1) across hosts"], "method": "Every value is calculated by DFT, and not measured, in the plane-wave PAW program VASP 6.6.1, and is in the meta-GGA r²SCAN unless it's under another method's name. The cell has 96 sites, on the lattice of r²SCAN in our DFT code, with one mean-value k-point, a cutoff of 500 eV and the PAW files Ba_sv_GW, H_GW, Hf_sv_GW and O_GW_new. Its charge has a uniform background, and its forces no correction for that. Each run began with a rough one in PBEsol, from neutral atoms, whose mismatch in charge can set off a BRMIX warning there. The form and spin that it starts from were the lowest at this charge in HSE06, in a search of many sites, shapes and spins in our DFT code, on an earlier build, in which this charge is stable for some Fermi levels. That leaves out states whose carrier spreads into the host's bands. Such a search misses a lower form in about 4% of cases. r²SCAN relaxed that start, and moved the light atom (H#1) by ±0.02 Å along three axes. The other force constants began as the perfect supercell's in r²SCAN, with guessed springs for new bonds. Those that a local mode needs were then calculated, by further moves along it, until at least 95% of it lay along calculated moves. That analysis is by our own code. To compare methods, the screened hybrid HSE06 and the GGAs PBEsol and RPBE were each set to relax the defect in that cell, and to move it there along the highest of those modes, up to three (only the highest of a degenerate set), allowing for a small change in their shape. All keep that one lattice. Each method's own would change its values. A stretch's anharmonic levels solve Schrödinger's equation on r²SCAN's curve along that mode alone. That leaves out its coupling to bends, rotation and the neighbours' own motion, which matters most for H between two atoms or in a strong hydrogen bond. There is no dispersion term, spin–orbit coupling, temperature or zero-point expansion of the lattice.", "lab_check": "For modes of H, r²SCAN passed a check against 43 measured lines, mostly stretches, in Si, Ge, III–V and II–VI compounds and oxides. Taking the anharmonic fundamental where one is given, it was 3.3% off on average and 12% at worst, and its changes between defects in one host were 15% off, with the right sign in all 61 that were over 3%. Ten of those stretches have only a harmonic value, which was 5% too high on average. With the same anharmonic shifts, HSE06 was about 4% off (mostly too high), PBEsol 6% (mostly too low) and RPBE 3%. Over both H and heavier atoms, 45 isotope shifts were 4.6% off. Most of the measured lines were read in abstracts, reviews and tables, and no mode in a gap of the host's bands was among them.", "known_error": "In 95 defects in oxides, nitrides and other crystals with wide gaps, a cell of about twice this size changed local modes by 0.5% on average and 2.6% at most, but for one that relaxed otherwise. A 2×2×2 k-mesh changed those of about 120 defects by 0.2% on average and 3% at most. Harder PAW files at 950 eV changed 115 defects' modes by 0.5% on average and 7% at most. Moving every atom changed three defects' by at most 0.2%. A mode near a band's edge can count as local in one cell and not in another, and one can be missed if it's weakly localised, above all in a gap, or if it lies mostly on a displaced neighbour. Under 1,000 cm⁻¹ HSE06's values, which come from its forces, are now and then rough. ", "definitions": "A local mode here lies outside the perfect crystal's phonon bands (over 1% above their top, or in a gap and 2.5% clear of them), and has at least 30% of its kinetic energy on the light atoms and their neighbours. The defect's other atoms may have modes of their own, which are given apart, and only where they were calculated and lie over 2% above the bands. The point group is that of the atoms within about 3 Å of the defect, to 0.05 Å. Modes that it makes degenerate are given as one, at their mean, since the cell's shape and its k-points can split them, and can lower the point group too. Wavenumbers are harmonic unless they're called anharmonic, and are for each element's commonest isotope. Whether a mode shows in infrared absorption or Raman scattering isn't calculated. A light atom's force constants and own wavenumbers are with every other atom held, along its three principal axes, and aren't lines of a spectrum. Its quartiles are those of the wavenumbers among which its kinetic energy along that axis is shared once all atoms move. Inside the host's bands these are rough, since they rest mostly on the perfect crystal's force constants, and are no sharp lines. A small v is a vacancy.", "structure_in_r²SCAN": {"shape": "One Ba lies on a 7-fold site of Hf, with 7 O at 2.32 to 2.61 Å and 1 H at 2.84 Å. One H lies between the sites, with 1 O at 0.97 Å. Those two atoms are 2.84 Å apart.", "point_group": "C1", "atoms_Å": {"H#1": "0.000 0.000 0.000", "O#2": "0.395 -0.813 -0.364", "Hf#3": "2.339 0.177 -0.493", "Ba#4": "-0.226 -0.191 -2.825", "O#5": "0.957 1.632 0.140"}, "largest_force_left_eV/Å": 0.007}, "electrons_in_r²SCAN": {"net_spin_μB": 0, "least_gap_within_one_spin_at_the_k_point_eV": 4.36, "energies_of_other_net_spins_above_it_unrelaxed_eV": {"2 μB": 4.49}}, "top_of_the_host's_phonon_bands_in_r²SCAN": "820 cm⁻¹, from the force constants of a perfect cell of 144 sites. Those lack the long-range field of the longest longitudinal optical waves, which may lie higher, or in a gap. Without that field a gap among the optical bands can also close, and a mode in it then isn't listed.", "local_modes": [{"r²SCAN_wavenumber_cm⁻¹": 3547, "degeneracy": 1, "lies": "332% above the host's phonon bands", "motion": "It mainly stretches O#2–H#1.", "shares_of_its_kinetic_energy": {"H#1": 0.94, "O#2": 0.06}, "moves_for_a_longest_of_1": {"H#1": "-0.44 0.81 0.38", "O#2": "0.03 -0.05 -0.02"}, "changes_of_bonds_with_those_moves": {"H#1–O#2": 1.06, "H#1–Hf#3": 0.45, "H#1–Ba#4": 0.4}, "isotopes_in_r²SCAN": [{"change": "D in place of H at H#1", "wavenumber_cm⁻¹": 2580, "shift_cm⁻¹": -967.6, "ratio_of_H's_to_D's": 1.375}, {"change": "¹⁸O in place of ¹⁶O at O#2", "wavenumber_cm⁻¹": 3536, "shift_cm⁻¹": -11.2}], "anharmonic_in_r²SCAN": {"fundamental_cm⁻¹": 3355, "change_from_the_harmonic_%": -5.4, "first_overtone_cm⁻¹": 6510, "fundamental_with_D_cm⁻¹": 2479, "ratio_of_H's_to_D's": 1.353, "change_in_O#2–H#1_in_Å_and_energy_in_eV": ["-0.255 2.907", "-0.127 0.494", "0.000 0.000", "0.127 0.264", "0.255 0.799", "0.382 1.374", "0.509 1.893"], "notes": ["Of the terms that are left out, the neighbours' giving way to its mean pull would by itself lower it by roughly 1%."]}, "by_method_cm⁻¹": {"r²SCAN": 3547, "HSE06": 3577, "PBEsol": 3327, "RPBE": 3488, "r²SCAN with harder PAW files at 950 eV": 3578}, "methods'_range_as_%_of_their_mean": 7.2}, {"r²SCAN_wavenumber_cm⁻¹": 947, "degeneracy": 1, "lies": "15% above the host's phonon bands", "motion": "H#1 moves across its bond to O#2: a bend, or wag.", "shares_of_its_kinetic_energy": {"H#1": 0.89, "O#2": 0.06}, "moves_for_a_longest_of_1": {"H#1": "-0.80 -0.53 0.27", "O#2": "0.04 0.05 -0.01"}, "changes_of_bonds_with_those_moves": {"H#1–Hf#3": 0.88, "H#1–Ba#4": 0.16}, "isotopes_in_r²SCAN": [{"change": "D in place of H at H#1", "no_value": "It then mixes with other modes, or no longer counts as local."}, {"change": "¹⁸O in place of ¹⁶O at O#2", "wavenumber_cm⁻¹": 944, "shift_cm⁻¹": -3.2}], "by_method_cm⁻¹": {"r²SCAN": 947, "HSE06": 1021, "PBEsol": 916, "RPBE": 902, "r²SCAN with harder PAW files at 950 eV": 944}, "methods'_range_as_%_of_their_mean": 12.5}], "light_atoms_in_r²SCAN": [{"atom": "H#1", "neighbours_Å": {"O#2": 0.974, "Hf#3": 2.397, "Ba#4": 2.841}, "nearest_N_O_or_F_that_it_faces": "O#5, at 1.90 Å from it and 2.56 Å from O#2, with an angle of 123° at the H", "principal_axes": [{"axis": "-0.44 0.81 0.38", "force_constant_eV/Å²": 44.0, "own_wavenumber_cm⁻¹": 3446, "quartiles_cm⁻¹": [3550, 3550, 3550]}, {"axis": "0.79 0.55 -0.26", "force_constant_eV/Å²": 3.09, "own_wavenumber_cm⁻¹": 913, "quartiles_cm⁻¹": [950, 950, 950]}, {"axis": "0.42 -0.19 0.89", "force_constant_eV/Å²": 1.35, "own_wavenumber_cm⁻¹": 603, "quartiles_cm⁻¹": [570, 620, 620]}], "harmonic_zero_point_energy_saved_by_D_meV": 88}], "bonds_by_method_Å": {"H#1–O#2": {"r²SCAN": 0.974, "HSE06": 0.973, "PBEsol": 0.993, "RPBE": 0.979, "r²SCAN with harder PAW files at 950 eV": 0.973}, "H#1···O#5": {"r²SCAN": 1.897, "HSE06": 1.834, "PBEsol": 1.839, "RPBE": 1.914, "r²SCAN with harder PAW files at 950 eV": 1.901}}, "host_crystal": {"primitive_cell_Å": ["5.1136 0.0000 -0.0068", "0.0000 5.1816 0.0000", "-0.8647 0.0000 5.2237"], "supercell_matrices": {"96 sites": [[0, 0, -2], [2, 0, 1], [-1, -2, 0]]}}, "run_times": ["r²SCAN relaxation, force constants and local modes, in VASP, in the small cell (97 atoms): 4,414 s on 16 vCPUs (AMD EPYC).", "HSE06 relaxation and displacements, in VASP, in the small cell (97 atoms): 9,512 s on 32 vCPUs (Intel Xeon).", "PBEsol relaxation and displacements, in VASP, in the small cell (97 atoms): 1,116 s on 16 vCPUs (Intel Xeon).", "RPBE relaxation and displacements, in VASP, in the small cell (97 atoms): 1,346 s on 16 vCPUs (AMD EPYC).", "r²SCAN relaxation and displacements, in VASP, in the small cell, with harder PAW files at 950 eV, begun again by direct minimisation as density mixing had failed (97 atoms): 18,515 s on 16 vCPUs (Intel Xeon).", "r²SCAN single point at another spin, in VASP, in the small cell (97 atoms): 248 s on 32 vCPUs (AMD EPYC)."]}